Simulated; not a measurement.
{"subject": "Diffusion of F as an interstitial along the (101) twin boundary of NiSi (MnP type)", "series": ["Interstitials diffusing along the (101) twin boundary of NiSi (MnP type), in which the moving element changes", "Diffusion of F as an interstitial along grain boundaries of NiSi (MnP type), in which the boundary changes"], "method": "Plane-wave PAW r²SCAN, at a cutoff of 570 eV, with no spin–orbit coupling, zero-point energy, tunnelling or entropy. The periodic cell has 224 sites and one defect, 10.1 Å from its images. Its size is fixed, as are the atoms at its second boundary, 13.3 Å away. The perfect crystal's cell has 96 sites, and meshes that are about as dense. A learned potential proposed the defect's forms and the hops between them, some of several atoms at once, within about 4.5 Å of the boundary. An optimiser of ours then relaxed on r²SCAN's forces the forms that might be lowest, and the forms and saddles of the lowest routes, aiming at 0.03 eV/Å, on 4 k-points and with a Gaussian smearing of 0.25 eV. Those runs had no spin. Hops in which atoms pass from site to site in a ring round the cell, or that take an antisite about half its width from the rest of the defect, were left out. Each relaxed hop was traced from end to end, in steps that move no atom by more than about 1 Å, so a short one may have no points but its ends and its top. No frequencies were calculated. Each energy is a single point on 21 k-points, with a search for lower electronic states, extrapolated from a smearing of 0.15 eV. There the program solves a few k-points and interpolates to the rest, and the search's trials take a coarser mesh. The other methods are such single points on r²SCAN's deciding structures, on 21 k-points, scaled to their own volume of NiSi: PBEsol (510 eV, lengths × 0.9978) and RPBE (510 eV, lengths × 1.0162). Lengths, charges and moments are r²SCAN's. A route is a chain of hops that carries F on without end, at least partly along the named direction, and its migration barrier is its highest point over that defect's lowest form. Each migration barrier counts from the lowest state in its own cell, so where the boundary binds the mover it can have a higher one than the crystal and still carry more.", "known_errors": "In random cases without a gap, a second search, twice as hard and on another potential, changed the easiest direction's value by 0.03 eV on average (2% of the mean value), and by over 0.1 eV in 4 of 32, and the other direction's by 0.02 eV on average (1% of the mean value), and by over 0.1 eV in 3 of 32. In tests, mostly of metals' grain boundaries, a new search in a cell of about twice the area changed the easiest direction's value by 0.15 eV on average (8% of the mean value), and by over 0.1 eV in 7 of 12, and the other direction's by 0.13 eV on average (6% of the mean value), and by over 0.1 eV in 3 of 11. One ordered boundary or interface at 0 K isn't a real one, which is more disordered and has many routes.", "lab_check": "Too few measurements could be compared to pass or fail our migration barriers in conducting compounds. The mean error of r²SCAN was 1.56 eV for 3 loosely measured activation energies of guests in films of TiN (205% of their size, with all of ours too high). Such measurements disagree widely, and a film may have open gaps between its grains.", "clean_boundary": {"method": "r²SCAN", "crystal": "MnP type", "disorientation_deg": 85.01, "energy_J_m2": 0.573, "excess_volume_A": 0.15, "roomiest_hole_radius_A": 2.06, "roomiest_hole_radius_in_the_bulk_A": 1.93, "repeat_in_coincidence_cells": 2, "found_by": "A search of 978 trials on interatomic potentials, ranked by the learned PET-MAD, varied the grains' slide, the boundary's number of atoms and its repeat, at the crystal's composition. r²SCAN relaxed the lowest candidates, and this is the lowest of those that ended soundly, or the simplest that ties with it."}, "doubts": ["Some of these results are doubtful; see the notes after them."], "in_the_perfect_crystal": [{"defect": "F as an interstitial", "searched": {"PET-MAD": {"starts": 33, "forms": 4, "paths": 173}, "r²SCAN": {"forms": 4, "paths": 2, "further_tops_looked_at": 12}}, "forms": [{"form": "A", "F": {"neighbours_A": {"Si": [1.63], "Ni": [1.98, 2.13]}, "next_atom_beyond_those_A": 2.68, "Voronoi_volume_A3": 11.4, "Bader_charge_e": -0.93}, "atoms_between_sites": ["F", "Si"], "host_atoms_well_off_their_sites": 1, "over_the_lowest_form_eV": {"r²SCAN": 0.0}}, {"form": "B", "F": {"neighbours_A": {"Si": [1.8, 1.8]}, "next_atom_beyond_those_A": 2.52, "Voronoi_volume_A3": 12.0, "Bader_charge_e": -1.0}, "atoms_between_sites": ["F", "Ni"], "host_atoms_well_off_their_sites": 1, "over_the_lowest_form_eV": {"r²SCAN": 0.16}}, {"form": "C", "F": {"neighbours_A": {"Si": [1.68], "Ni": [2.05, 2.1]}, "next_atom_beyond_those_A": 2.68, "Voronoi_volume_A3": 11.5, "Bader_charge_e": -0.92}, "antisites": ["F on Si"], "atoms_between_sites": ["Si"], "host_atoms_well_off_their_sites": 1, "over_the_lowest_form_eV": {"r²SCAN": 0.19}}], "main_hops": [{"hop": 1, "between_forms": ["B", "B"], "atoms_that_move_A": [["F", 0.83]], "F_at_the_top": {"neighbours_A": {"Si": [1.72]}, "next_atom_beyond_those_A": 2.18, "Voronoi_volume_A3": 12.1, "Bader_charge_e": -0.96}, "top_over_its_two_ends_eV": {"r²SCAN": [0.08, 0.08]}, "top_over_the_lowest_form_eV": {"r²SCAN": 0.24}}, {"hop": 2, "between_forms": ["B", "C"], "atoms_that_move_A": [["F", 1.96], ["Ni", 1.77], ["Si", 1.07]], "F_at_the_top": {"neighbours_A": {"Si": [1.77, 1.77]}, "next_atom_beyond_those_A": 2.23, "Voronoi_volume_A3": 10.5, "Bader_charge_e": -1.02}, "top_over_its_two_ends_eV": {"r²SCAN": [0.52, 0.48]}, "top_over_the_lowest_form_eV": {"r²SCAN": 0.68}}], "lowest_route_in_any_direction": {"hops_in_a_repeat": 3, "repeat_A": 3.34, "highest_hop": 2, "migration_barrier_eV": {"r²SCAN": 0.68, "PBEsol": 0.47, "RPBE": 0.6}}}], "at_the_boundary": [{"defect": "F as an interstitial", "searched": {"PET-MAD": {"starts": 142, "forms": 99, "paths": 448}, "r²SCAN": {"forms": 20, "paths": 15, "further_tops_looked_at": 11}}, "forms": [{"form": "A", "F": {"height_A": 0.44, "neighbours_A": {"Si": [1.71], "Ni": [2.15]}, "next_atom_beyond_those_A": 2.74, "Voronoi_volume_A3": 14.7, "Bader_charge_e": -0.91}, "atoms_between_sites": ["F", "Ni", "Ni", "Si", "Si"], "host_atoms_well_off_their_sites": 4, "over_the_lowest_form_eV": {"r²SCAN": 0.0}}, {"form": "B", "F": {"height_A": 0.42, "neighbours_A": {"Si": [1.7]}, "next_atom_beyond_those_A": 2.29, "Voronoi_volume_A3": 13.6, "Bader_charge_e": -0.92}, "atoms_between_sites": ["F", "Ni", "Ni", "Si", "Si"], "host_atoms_well_off_their_sites": 4, "over_the_lowest_form_eV": {"r²SCAN": 0.07}}, {"form": "C", "F": {"height_A": 0.42, "neighbours_A": {"Si": [1.7]}, "next_atom_beyond_those_A": 2.28, "Voronoi_volume_A3": 13.6, "Bader_charge_e": -0.92}, "atoms_between_sites": ["F", "Ni", "Ni", "Si", "Si", "Si"], "host_atoms_well_off_their_sites": 5, "over_the_lowest_form_eV": {"r²SCAN": 0.08}}, {"form": "D", "F": {"height_A": 0.51, "neighbours_A": {"Si": [1.71], "Ni": [2.07]}, "next_atom_beyond_those_A": 2.71, "Voronoi_volume_A3": 14.5, "Bader_charge_e": -0.9}, "atoms_between_sites": ["F", "Ni", "Ni", "Ni", "Ni", "Si", "Si", "Si"], "host_atoms_well_off_their_sites": 7, "over_the_lowest_form_eV": {"r²SCAN": 0.55}}, {"form": "E", "F": {"height_A": 0.51, "neighbours_A": {"Si": [1.71], "Ni": [2.07]}, "next_atom_beyond_those_A": 2.7, "Voronoi_volume_A3": 14.5, "Bader_charge_e": -0.9}, "atoms_between_sites": ["F", "Ni", "Ni", "Ni", "Ni", "Si", "Si", "Si"], "host_atoms_well_off_their_sites": 7, "over_the_lowest_form_eV": {"r²SCAN": 0.56}}, {"form": "F", "F": {"height_A": 0.44, "neighbours_A": {"Ni": [2.09, 2.09, 2.22]}, "next_atom_beyond_those_A": 2.46, "Voronoi_volume_A3": 12.9, "Bader_charge_e": -0.77}, "atoms_between_sites": ["F", "Si"], "host_atoms_well_off_their_sites": 1, "over_the_lowest_form_eV": {"r²SCAN": 0.73}}, {"form": "G", "F": {"height_A": 1.03, "neighbours_A": {"Si": [1.73], "Ni": [2.07, 2.11]}, "next_atom_beyond_those_A": 2.65, "Voronoi_volume_A3": 11.7, "Bader_charge_e": -0.9}, "antisites": ["F on Ni"], "atoms_between_sites": ["Ni", "Ni", "Ni", "Ni", "Si", "Si", "Si"], "host_atoms_well_off_their_sites": 7, "over_the_lowest_form_eV": {"r²SCAN": 0.85}}, {"form": "H", "F": {"height_A": 1.03, "neighbours_A": {"Si": [1.73], "Ni": [2.07, 2.1]}, "next_atom_beyond_those_A": 2.66, "Voronoi_volume_A3": 11.7, "Bader_charge_e": -0.9}, "atoms_between_sites": ["F", "Ni", "Ni", "Ni", "Ni", "Si", "Si", "Si"], "host_atoms_well_off_their_sites": 7, "over_the_lowest_form_eV": {"r²SCAN": 0.85}}, {"form": "I", "F": {"height_A": 0.36, "neighbours_A": {"Si": [1.74]}, "next_atom_beyond_those_A": 2.11, "Voronoi_volume_A3": 12.8, "Bader_charge_e": -0.9}, "antisites": ["F on Si"], "atoms_between_sites": ["Ni", "Ni", "Si", "Si", "Si"], "host_atoms_well_off_their_sites": 5, "over_the_lowest_form_eV": {"r²SCAN": 0.95}}, {"form": "J", "F": {"height_A": 0.5, "neighbours_A": {"Si": [1.72], "Ni": [2.1]}, "next_atom_beyond_those_A": 2.71, "Voronoi_volume_A3": 14.8, "Bader_charge_e": -0.91}, "atoms_between_sites": ["F", "Ni", "Ni", "Ni", "Si", "Si", "Si"], "host_atoms_well_off_their_sites": 6, "over_the_lowest_form_eV": {"r²SCAN": 1.04}}, {"form": "K", "F": {"height_A": 1.0, "neighbours_A": {"Si": [1.73], "Ni": [2.04, 2.11]}, "next_atom_beyond_those_A": 2.71, "Voronoi_volume_A3": 12.3, "Bader_charge_e": -0.9}, "antisites": ["F on Ni"], "atoms_between_sites": ["Ni", "Ni", "Ni", "Si", "Si", "Si", "Si"], "host_atoms_well_off_their_sites": 6, "over_the_lowest_form_eV": {"r²SCAN": 1.05}}, {"form": "L", "F": {"height_A": 0.99, "neighbours_A": {"Si": [1.73], "Ni": [2.04, 2.11]}, "next_atom_beyond_those_A": 2.71, "Voronoi_volume_A3": 12.3, "Bader_charge_e": -0.9}, "atoms_between_sites": ["F", "Ni", "Ni", "Ni", "Si", "Si", "Si"], "host_atoms_well_off_their_sites": 6, "over_the_lowest_form_eV": {"r²SCAN": 1.05}}, {"form": "M", "F": {"height_A": 0.18, "neighbours_A": {"Si": [1.65], "Ni": [1.98]}, "next_atom_beyond_those_A": 2.51, "Voronoi_volume_A3": 12.9, "Bader_charge_e": -0.92}, "atoms_between_sites": ["F", "Ni", "Ni", "Si", "Si", "Si"], "host_atoms_well_off_their_sites": 5, "over_the_lowest_form_eV": {"r²SCAN": 1.27}}, {"form": "N", "F": {"height_A": 0.18, "neighbours_A": {"Si": [1.68]}, "next_atom_beyond_those_A": 2.37, "Voronoi_volume_A3": 13.5, "Bader_charge_e": -0.93}, "antisites": ["F on Si"], "atoms_between_sites": ["Ni", "Ni", "Si"], "host_atoms_well_off_their_sites": 2, "over_the_lowest_form_eV": {"r²SCAN": 1.36}}], "main_hops": [{"hop": 1, "between_forms": ["G", "D"], "atoms_that_move_A": [["Ni", 1.56], ["F", 1.43]], "F_at_the_top": {"height_A": 0.88, "neighbours_A": {"Ni": [1.99, 2.12], "Si": [2.0, 2.07]}, "next_atom_beyond_those_A": 2.66, "Voronoi_volume_A3": 12.0, "Bader_charge_e": -0.88}, "top_over_its_two_ends_eV": {"r²SCAN": [0.35, 0.64]}, "top_over_the_lowest_form_eV": {"r²SCAN": 1.19}}, {"hop": 2, "between_forms": ["E", "H"], "atoms_that_move_A": [["Ni", 1.56], ["F", 1.41]], "F_at_the_top": {"height_A": 0.89, "neighbours_A": {"Ni": [1.99, 2.11], "Si": [2.01, 2.07]}, "next_atom_beyond_those_A": 2.66, "Voronoi_volume_A3": 12.0, "Bader_charge_e": -0.88}, "top_over_its_two_ends_eV": {"r²SCAN": [0.64, 0.35]}, "top_over_the_lowest_form_eV": {"r²SCAN": 1.2}}, {"hop": 3, "between_forms": ["D", "K"], "atoms_that_move_A": [["Ni", 1.56], ["F", 1.31], ["Ni", 1.25]], "F_at_the_top": {"height_A": 1.0, "neighbours_A": {"Si": [1.74], "Ni": [2.06, 2.1]}, "next_atom_beyond_those_A": 2.68, "Voronoi_volume_A3": 12.1, "Bader_charge_e": -0.9}, "top_over_its_two_ends_eV": {"r²SCAN": [0.67, 0.17]}, "top_over_the_lowest_form_eV": {"r²SCAN": 1.22}}, {"hop": 4, "between_forms": ["M", "C"], "atoms_that_move_A": [["F", 1.56], ["Si", 1.35]], "F_at_the_top": {"height_A": 0.42, "neighbours_A": {"Si": [1.68, 1.87]}, "next_atom_beyond_those_A": 2.55, "Voronoi_volume_A3": 12.9, "Bader_charge_e": -1.0}, "top_over_its_two_ends_eV": {"r²SCAN": [0.11, 1.3]}, "top_over_the_lowest_form_eV": {"r²SCAN": 1.38}}, {"hop": 5, "between_forms": ["N", "F"], "atoms_that_move_A": [["Si", 1.41], ["Ni", 1.39], ["F", 0.99]], "F_at_the_top": {"height_A": 0.19, "neighbours_A": {"Si": [1.7]}, "next_atom_beyond_those_A": 2.28, "Voronoi_volume_A3": 13.0, "Bader_charge_e": -0.92}, "top_over_its_two_ends_eV": {"r²SCAN": [0.06, 0.69]}, "top_over_the_lowest_form_eV": {"r²SCAN": 1.42}}, {"hop": 6, "between_forms": ["I", "N"], "atoms_that_move_A": [["Ni", 1.32], ["Si", 1.26], ["Si", 1.17]], "Ni_at_the_top": {"height_A": 0.02, "neighbours_A": {"Si": [2.28, 2.31, 2.37, 2.43], "Ni": [2.47, 2.53, 2.58, 2.59]}, "next_atom_beyond_those_A": 3.1, "Voronoi_volume_A3": 12.8, "Bader_charge_e": -0.23}, "top_over_its_two_ends_eV": {"r²SCAN": [0.51, 0.1]}, "top_over_the_lowest_form_eV": {"r²SCAN": 1.46}}, {"hop": 7, "between_forms": ["L", "J"], "atoms_that_move_A": [["Ni", 1.58], ["F", 1.31]], "F_at_the_top": {"height_A": 0.81, "neighbours_A": {"Si": [1.9, 2.14], "Ni": [1.95, 2.29]}, "next_atom_beyond_those_A": 2.57, "Voronoi_volume_A3": 12.4, "Bader_charge_e": -0.89}, "top_over_its_two_ends_eV": {"r²SCAN": [0.44, 0.45]}, "top_over_the_lowest_form_eV": {"r²SCAN": 1.49}}, {"hop": 8, "between_forms": ["M", "I"], "atoms_that_move_A": [["Si", 1.58]], "Si_at_the_top": {"height_A": 0.65, "neighbours_A": {"F": [1.79]}, "next_atom_beyond_those_A": 2.26, "Voronoi_volume_A3": 12.9, "Bader_charge_e": 0.86}, "top_over_its_two_ends_eV": {"r²SCAN": [0.24, 0.56]}, "top_over_the_lowest_form_eV": {"r²SCAN": 1.51}}], "lowest_route_along_[010]": {"highest_hop": 7, "migration_barrier_eV": {"r²SCAN": 1.49, "PBEsol": 1.54, "RPBE": 1.42}}, "lowest_route_along_[-101]": {"hops_in_a_repeat": 12, "repeat_A": {"[010]": 0.0, "[-101]": 7.56}, "highest_hop": 8, "migration_barrier_eV": {"r²SCAN": 1.51, "PBEsol": 1.56, "RPBE": 1.46}}}], "result": {"in the perfect crystal": {"migration_barrier_eV": {"r²SCAN": 0.68, "PBEsol": 0.47, "RPBE": 0.6}}, "along [010]": {"migration_barrier_eV": {"r²SCAN": 1.49, "PBEsol": 1.54, "RPBE": 1.42}}, "along [-101]": {"migration_barrier_eV": {"r²SCAN": 1.51, "PBEsol": 1.56, "RPBE": 1.46}}, "segregation_energy_eV_negative_if_bound": {"r²SCAN": -2.54, "PBEsol": -2.45, "RPBE": -2.3}, "easiest_top_over_the_lowest_state_in_the_perfect_crystal_eV": {"r²SCAN": -1.05, "PBEsol": -0.91, "RPBE": -0.88}, "easiest_direction_less_the_perfect_crystal_eV": {"r²SCAN": 0.81, "PBEsol": 1.07, "RPBE": 0.82}, "agreement": "The methods agree on the sign. In r²SCAN, PBEsol and RPBE the migration barrier is higher along the boundary. They span 0.26 eV, or 24% of the largest.", "with_the_segregation_energy_counted": {"about": "That difference plus the segregation energy is the change in the activation energy of the flux that this defect carries, while it's dilute and in equilibrium with the perfect crystal. A strongly bound one soon fills its sites, and then gains less. Another defect may carry more.", "easiest_direction_less_the_perfect_crystal_eV": {"r²SCAN": -1.73, "PBEsol": -1.37, "RPBE": -1.47}, "agreement": "The methods agree on the sign. In r²SCAN, PBEsol and RPBE that flux has a lower activation energy along the boundary. They span 0.36 eV, or 21% of the largest."}, "log10_rates": {"about": "The common logarithm of (kT/h) exp(−E/kT), per second, with that migration barrier as E. The prefactor is assumed, and entropies and correlation are left out, so it may be off by a few powers of ten. It's for a defect that is already there.", "at_100_C": {"easiest direction": {"r²SCAN": -7.2, "PBEsol": -7.9, "RPBE": -6.3, "spread": 1.6}, "perfect crystal": {"r²SCAN": 3.7, "PBEsol": 6.5, "RPBE": 4.8, "spread": 2.8}}, "at_400_C": {"easiest direction": {"r²SCAN": 2.0, "PBEsol": 1.6, "RPBE": 2.5, "spread": 0.9}, "perfect crystal": {"r²SCAN": 8.1, "PBEsol": 9.6, "RPBE": 8.7, "spread": 1.5}}}}, "structures": {"of": "F as an interstitial, at the boundary, relaxed in r²SCAN", "cell_A": [[6.6893, 7.5588, 0.0], [-6.6893, 7.5588, 0.0], [0.0, 0.0, 26.6576]], "boundary_at_z_A": 13.33, "symbols": "Si Si Ni Ni Ni Ni Ni Si Si Ni Ni Si Si Ni Ni Ni Ni Ni Si Si Si Si Ni Ni Ni Ni Ni Si Si Ni Ni Si Si Ni Ni Ni Ni Ni Si Si Si Si Si Si Si Si Ni Ni Ni Ni Ni Ni Ni Ni Si Si Si Si Si Si Si Si Ni Ni Ni Ni Ni Ni Ni Ni Si Si Si Si Si Si Ni Si Si Ni Ni Ni Ni Ni Si Si Si Si Ni Ni Ni Ni Ni Si Si Ni Si Si Si Si Si Si Ni Ni Ni Ni Ni Ni Ni Ni Si Si Si Si Si Si Si Si Ni Ni Ni Ni Ni Ni Ni Ni Si Si Si Si Si Si Si Si Si Si Si Si Ni Ni Ni Ni Ni Ni Ni Ni Si Si Si Si Si Si Si Si Ni Ni Ni Ni Ni Ni Ni Ni Si Si Si Si Si Si Ni Si Si Ni Ni Ni Ni Ni Si Si Si Si Ni Ni Ni Ni Ni Si Si Ni Si Si Si Si Si Si Ni Ni Ni Ni Ni Ni Ni Ni Si Si Si Si Si Si Si Si Ni Ni Ni Ni Ni Ni Ni Ni Si Si Si Si Si Si F", "lowest_form_A": [[2.51, 5.13, 0.21], [5.85, 4.46, 0.3], [0.57, 6.38, 0.34], [4.44, 6.38, 0.34], [0.96, 4.14, 1.7], [4.05, 4.14, 1.7], [2.51, 0.21, 1.78], [0.84, 1.82, 1.82], [4.18, 1.82, 1.82], [5.85, 0.26, 1.91], [5.85, 4.04, 24.75], [0.84, 5.6, 24.84], [4.18, 5.6, 24.84], [2.51, 3.99, 24.88], [0.96, 0.36, 24.96], [4.05, 0.36, 24.96], [4.44, 2.61, 26.31], [0.57, 2.6, 26.31], [5.85, 0.68, 26.36], [2.51, 1.35, 26.45], [2.51, 12.69, 0.21], [5.85, 12.02, 0.3], [0.57, 13.94, 0.34], [4.44, 13.94, 0.34], [0.96, 11.7, 1.7], [4.05, 11.7, 1.7], [2.51, 7.77, 1.78], [0.84, 9.38, 1.82], [4.18, 9.38, 1.82], [5.85, 7.82, 1.91], [5.85, 11.6, 24.75], [0.84, 13.16, 24.84], [4.18, 13.16, 24.84], [2.51, 11.55, 24.88], [0.96, 7.92, 24.96], [4.05, 7.92, 24.96], [4.44, 10.16, 26.31], [0.57, 10.16, 26.31], [5.85, 8.24, 26.36], [2.51, 8.91, 26.45], [0.83, 6.3, 2.58], [4.18, 6.3, 2.58], [5.85, 4.35, 3.18], [2.51, 4.39, 3.31], [2.51, 1.28, 3.82], [5.86, 1.28, 3.88], [0.83, 2.84, 4.01], [4.19, 2.84, 4.02], [2.5, 6.58, 4.13], [5.85, 6.55, 4.13], [4.19, 0.6, 5.44], [0.84, 0.6, 5.42], [5.85, 4.32, 5.49], [2.51, 4.32, 5.53], [4.18, 5.9, 5.67], [0.84, 5.91, 5.68], [4.18, 2.8, 6.28], [0.83, 2.8, 6.26], [5.86, 0.86, 7.01], [2.5, 0.86, 6.97], [5.84, 5.32, 7.63], [2.5, 5.34, 7.64], [4.18, 6.92, 7.78], [0.83, 6.91, 7.81], [5.84, 3.06, 7.85], [2.5, 3.07, 7.83], [0.84, 4.68, 9.2], [4.15, 4.63, 9.18], [5.85, 0.83, 9.28], [2.48, 0.8, 9.22], [0.84, 2.41, 9.39], [4.15, 2.37, 9.42], [4.2, 6.85, 10.03], [0.84, 6.9, 10.09], [5.82, 4.9, 10.72], [2.5, 4.97, 10.75], [0.84, 3.44, 11.47], [5.84, 1.87, 11.46], [2.42, 1.79, 11.36], [4.1, 3.4, 11.49], [5.88, 7.07, 11.58], [2.55, 7.13, 11.61], [2.46, 4.9, 13.02], [5.8, 4.83, 12.97], [0.84, 6.73, 13.15], [4.18, 6.47, 13.15], [4.18, 3.17, 13.75], [0.84, 3.26, 13.75], [6.24, 1.15, 13.69], [4.05, 1.15, 12.77], [5.94, 3.6, 15.13], [2.54, 3.62, 15.2], [4.17, 7.46, 15.17], [2.5, 5.87, 15.2], [5.85, 5.89, 15.12], [0.84, 7.38, 15.33], [2.6, 1.43, 15.86], [5.89, 1.39, 15.91], [0.84, 3.28, 16.61], [4.25, 3.3, 16.64], [4.18, 6.38, 17.2], [0.84, 6.32, 17.29], [5.87, 4.85, 17.39], [2.54, 4.8, 17.42], [4.22, 1.07, 17.48], [0.84, 1.09, 17.42], [2.52, 6.98, 18.82], [5.85, 7.0, 18.8], [0.83, 3.27, 18.87], [4.2, 3.28, 18.89], [2.51, 1.7, 18.99], [5.85, 1.68, 19.06], [2.51, 4.77, 19.66], [5.86, 4.79, 19.65], [0.83, 6.69, 20.39], [4.19, 6.69, 20.39], [0.83, 2.22, 20.97], [4.18, 2.22, 20.98], [2.51, 0.64, 21.12], [5.85, 0.63, 21.18], [0.84, 4.48, 21.22], [4.18, 4.48, 21.22], [5.85, 2.82, 22.53], [2.5, 2.85, 22.53], [0.83, 6.67, 22.65], [4.19, 6.67, 22.65], [5.86, 5.11, 22.79], [2.51, 5.11, 22.84], [2.51, 0.64, 23.34], [5.85, 0.6, 23.48], [0.83, 2.53, 24.08], [4.18, 2.53, 24.08], [0.83, 13.86, 2.58], [4.18, 13.86, 2.58], [5.85, 11.91, 3.18], [2.51, 11.94, 3.31], [2.5, 8.84, 3.82], [5.85, 8.84, 3.88], [0.83, 10.4, 4.02], [4.18, 10.4, 4.02], [2.51, 14.14, 4.13], [5.86, 14.11, 4.13], [4.17, 8.16, 5.44], [0.84, 8.17, 5.45], [5.86, 11.88, 5.48], [2.51, 11.87, 5.53], [4.18, 13.46, 5.67], [0.84, 13.45, 5.66], [4.18, 10.36, 6.28], [0.83, 10.36, 6.29], [5.86, 8.42, 6.97], [2.51, 8.43, 7.01], [5.86, 12.89, 7.63], [2.52, 12.88, 7.64], [4.18, 14.48, 7.78], [0.84, 14.45, 7.77], [5.86, 10.62, 7.82], [2.52, 10.62, 7.85], [0.84, 12.21, 9.16], [4.21, 12.19, 9.18], [5.88, 8.36, 9.22], [2.51, 8.39, 9.28], [0.84, 9.94, 9.44], [4.21, 9.93, 9.42], [4.17, 14.41, 10.03], [0.84, 14.38, 10.03], [5.86, 12.53, 10.76], [2.55, 12.46, 10.72], [0.84, 11.03, 11.43], [5.94, 9.35, 11.36], [2.52, 9.43, 11.46], [4.27, 10.96, 11.49], [5.81, 14.69, 11.61], [2.48, 14.63, 11.57], [2.57, 12.39, 12.97], [5.9, 12.46, 13.02], [0.84, 13.89, 13.09], [4.18, 14.03, 13.15], [4.18, 10.73, 13.75], [0.84, 10.64, 13.59], [4.32, 8.71, 12.77], [2.12, 8.71, 13.69], [5.82, 11.18, 15.2], [2.42, 11.16, 15.14], [4.19, 15.02, 15.17], [2.51, 13.45, 15.11], [5.86, 13.43, 15.2], [0.83, 15.03, 15.16], [2.48, 8.95, 15.91], [5.76, 8.99, 15.87], [0.83, 10.83, 16.7], [4.12, 10.86, 16.64], [4.18, 13.94, 17.2], [0.84, 13.97, 17.19], [5.82, 12.36, 17.42], [2.49, 12.41, 17.39], [4.15, 8.63, 17.48], [0.84, 8.62, 17.53], [2.51, 14.56, 18.8], [5.84, 14.54, 18.83], [0.83, 10.84, 18.92], [4.16, 10.84, 18.89], [2.51, 9.24, 19.05], [5.85, 9.25, 19.0], [2.51, 12.36, 19.65], [5.85, 12.32, 19.67], [0.83, 14.26, 20.37], [4.17, 14.25, 20.39], [0.84, 9.77, 21.01], [4.18, 9.78, 20.98], [2.51, 8.19, 21.14], [5.86, 8.2, 21.16], [0.84, 12.04, 21.22], [4.16, 12.04, 21.22], [5.85, 10.38, 22.52], [2.51, 10.41, 22.54], [0.83, 14.23, 22.64], [4.18, 14.23, 22.65], [5.85, 12.66, 22.79], [2.5, 12.66, 22.84], [2.51, 8.2, 23.36], [5.85, 8.16, 23.47], [0.83, 10.09, 24.08], [4.19, 10.09, 24.08], [0.83, 1.54, 13.77]], "top_of_the_easiest_route_A": [[2.51, 5.13, 0.21], [5.85, 4.46, 0.3], [0.57, 6.38, 0.34], [4.44, 6.38, 0.34], [0.96, 4.14, 1.7], [4.05, 4.14, 1.7], [2.51, 0.21, 1.78], [0.84, 1.82, 1.82], [4.18, 1.82, 1.82], [5.85, 0.26, 1.91], [5.85, 4.04, 24.75], [0.84, 5.6, 24.84], [4.18, 5.6, 24.84], [2.51, 3.99, 24.88], [0.96, 0.36, 24.96], [4.05, 0.36, 24.96], [4.44, 2.61, 26.31], [0.57, 2.6, 26.31], [5.85, 0.68, 26.36], [2.51, 1.35, 26.45], [2.51, 12.69, 0.21], [5.85, 12.02, 0.3], [0.57, 13.94, 0.34], [4.44, 13.94, 0.34], [0.96, 11.7, 1.7], [4.05, 11.7, 1.7], [2.51, 7.77, 1.78], [0.84, 9.38, 1.82], [4.18, 9.38, 1.82], [5.85, 7.82, 1.91], [5.85, 11.6, 24.75], [0.84, 13.16, 24.84], [4.18, 13.16, 24.84], [2.51, 11.55, 24.88], [0.96, 7.92, 24.96], [4.05, 7.92, 24.96], [4.44, 10.16, 26.31], [0.57, 10.16, 26.31], [5.85, 8.24, 26.36], [2.51, 8.91, 26.45], [0.83, 6.3, 2.58], [4.18, 6.3, 2.58], [5.85, 4.35, 3.18], [2.51, 4.39, 3.3], [2.5, 1.28, 3.82], [5.84, 1.28, 3.88], [0.83, 2.84, 4.01], [4.18, 2.84, 4.01], [2.5, 6.58, 4.12], [5.85, 6.54, 4.14], [4.16, 0.6, 5.43], [0.85, 0.59, 5.43], [5.85, 4.32, 5.49], [2.5, 4.3, 5.52], [4.17, 5.89, 5.66], [0.82, 5.88, 5.65], [4.17, 2.8, 6.27], [0.82, 2.79, 6.27], [5.85, 0.86, 6.96], [2.51, 0.86, 7.0], [5.85, 5.33, 7.64], [2.49, 5.31, 7.64], [4.16, 6.9, 7.77], [0.82, 6.89, 7.75], [5.85, 3.07, 7.81], [2.5, 3.05, 7.84], [0.82, 4.6, 9.16], [4.17, 4.63, 9.17], [5.87, 0.81, 9.2], [2.52, 0.81, 9.26], [0.83, 2.35, 9.43], [4.19, 2.37, 9.39], [4.12, 6.84, 10.03], [0.79, 6.79, 9.99], [5.86, 4.95, 10.73], [2.49, 4.87, 10.73], [0.79, 3.37, 11.5], [5.9, 1.78, 11.33], [2.55, 1.86, 11.44], [4.26, 3.4, 11.47], [5.81, 7.08, 11.54], [2.41, 7.06, 11.54], [2.48, 4.83, 12.97], [5.96, 4.97, 13.0], [0.84, 6.45, 13.17], [4.15, 6.4, 13.13], [4.18, 3.27, 13.71], [0.82, 3.15, 13.71], [4.38, 1.15, 12.86], [2.11, 1.26, 13.67], [5.81, 3.73, 15.18], [2.5, 3.61, 15.16], [4.03, 7.44, 15.22], [2.47, 5.85, 15.15], [5.82, 5.99, 15.16], [0.9, 7.5, 15.19], [2.53, 1.4, 15.91], [5.91, 1.46, 14.68], [0.9, 3.31, 16.72], [4.2, 3.23, 16.64], [4.18, 6.42, 17.24], [0.86, 6.45, 17.23], [5.82, 4.86, 17.41], [2.53, 4.85, 17.42], [4.17, 1.1, 17.52], [0.9, 1.09, 17.55], [2.53, 7.01, 18.83], [5.86, 7.01, 18.83], [0.85, 3.29, 18.94], [4.18, 3.3, 18.9], [2.54, 1.69, 19.06], [5.85, 1.7, 19.01], [2.52, 4.81, 19.67], [5.85, 4.8, 19.66], [0.84, 6.71, 20.39], [4.19, 6.7, 20.4], [0.84, 2.22, 21.01], [4.19, 2.23, 20.99], [2.52, 0.64, 21.14], [5.86, 0.65, 21.17], [0.85, 4.49, 21.23], [4.18, 4.49, 21.23], [5.86, 2.82, 22.53], [2.51, 2.86, 22.54], [0.83, 6.68, 22.65], [4.19, 6.68, 22.66], [5.85, 5.11, 22.79], [2.51, 5.11, 22.85], [2.51, 0.65, 23.36], [5.86, 0.61, 23.47], [0.83, 2.53, 24.08], [4.19, 2.53, 24.08], [0.83, 13.85, 2.58], [4.18, 13.86, 2.58], [5.85, 11.91, 3.18], [2.51, 11.94, 3.3], [2.51, 8.84, 3.82], [5.85, 8.84, 3.88], [0.83, 10.4, 4.0], [4.18, 10.4, 4.01], [2.5, 14.14, 4.13], [5.84, 14.1, 4.13], [4.17, 8.15, 5.42], [0.83, 8.15, 5.41], [5.85, 11.86, 5.47], [2.51, 11.87, 5.52], [4.18, 13.45, 5.67], [0.84, 13.45, 5.68], [4.19, 10.34, 6.27], [0.83, 10.35, 6.26], [5.85, 8.4, 6.98], [2.5, 8.42, 6.96], [5.83, 12.85, 7.63], [2.51, 12.88, 7.64], [4.18, 14.46, 7.78], [0.84, 14.46, 7.8], [5.84, 10.59, 7.83], [2.51, 10.62, 7.82], [0.85, 12.22, 9.19], [4.15, 12.17, 9.2], [5.84, 8.34, 9.23], [2.46, 8.35, 9.2], [0.83, 9.97, 9.37], [4.16, 9.9, 9.4], [4.2, 14.39, 10.02], [0.87, 14.43, 10.09], [5.83, 12.44, 10.74], [2.5, 12.5, 10.79], [0.81, 10.98, 11.51], [5.85, 9.33, 11.35], [2.39, 9.35, 11.32], [4.13, 10.93, 11.51], [5.86, 14.62, 11.57], [2.61, 14.71, 11.63], [2.37, 12.55, 13.04], [5.86, 12.4, 13.0], [0.81, 14.46, 13.12], [4.19, 14.01, 13.19], [4.19, 11.0, 13.77], [0.85, 10.86, 13.78], [4.03, 8.57, 12.53], [0.78, 8.73, 12.89], [5.99, 11.3, 15.26], [2.54, 11.24, 15.2], [4.2, 15.06, 15.19], [2.48, 13.51, 15.22], [5.88, 13.53, 15.21], [0.79, 15.06, 15.3], [2.42, 9.06, 15.86], [5.94, 9.04, 15.99], [0.78, 10.87, 16.61], [4.23, 10.9, 16.63], [4.19, 13.99, 17.21], [0.84, 13.94, 17.26], [5.87, 12.45, 17.44], [2.53, 12.41, 17.42], [4.17, 8.68, 17.44], [0.83, 8.69, 17.5], [2.51, 14.54, 18.85], [5.85, 14.58, 18.82], [0.82, 10.86, 18.88], [4.19, 10.85, 18.89], [2.5, 9.27, 18.99], [5.85, 9.26, 19.03], [2.51, 12.35, 19.66], [5.86, 12.36, 19.68], [0.83, 14.26, 20.4], [4.19, 14.26, 20.4], [0.84, 9.79, 20.97], [4.19, 9.79, 20.98], [2.51, 8.21, 21.12], [5.85, 8.2, 21.18], [0.84, 12.05, 21.23], [4.18, 12.05, 21.23], [5.85, 10.38, 22.54], [2.51, 10.42, 22.53], [0.83, 14.24, 22.66], [4.19, 14.24, 22.66], [5.86, 12.67, 22.79], [2.51, 12.67, 22.84], [2.51, 8.21, 23.35], [5.85, 8.17, 23.48], [0.83, 10.09, 24.08], [4.18, 10.09, 24.08], [-1.81, 1.71, 14.14]]}, "notes_on_the_results": {"doubts": ["For F as an interstitial, at the boundary: its route along [010] passes a form with an atom on another element's site, and such routes weren't sought systematically.", "For F as an interstitial, at the boundary: its route along [-101] passes a form with an atom on another element's site, and such routes weren't sought systematically.", "For F as an interstitial, at the boundary: its lowest form also has Ni and Si of the clean cell over 0.7 Å from any site, as when the guest pushes an atom aside or takes its place. Its routes don't pass that form, so its barriers assume equilibrium between the forms, and leaving it may take more.", "For F as an interstitial, in the perfect crystal: its route in any direction passes a form with an atom on another element's site, and such routes weren't sought systematically.", "For F as an interstitial, in the perfect crystal: its lowest form also has Si of the clean cell over 0.7 Å from any site, as when the guest pushes an atom aside or takes its place. Its routes don't pass that form, so its barriers assume equilibrium between the forms, and leaving it may take more."]}, "run_times": ["search for forms and paths on the learned potential PET-MAD, 2 runs (225 atoms): 116 to 11,808 s each on 16 vCPUs (AMD EPYC 9755, Intel Xeon).", "r²SCAN relaxations of forms, paths and saddles in the DFT code, 13 runs (225 atoms): 30 to 239 s each on one H100.", "force constants on the learned potential PET-MAD, from which DFT's optimiser starts, 11 runs (225 atoms): 55 to 438 s each on 8 vCPUs (AMD EPYC, AMD EPYC 9755, Intel Xeon).", "search for forms and paths on the learned potential PET-MAD, 14 runs (97 to 225 atoms): 2 to 3,267 s each on 8 vCPUs (AMD EPYC, AMD EPYC 9755, Intel Xeon).", "r²SCAN single point, with a search for lower electronic states, in the DFT code, 23 runs (224 to 225 atoms): 62 to 78 s each on one H100.", "PBEsol stresses of the perfect crystal, for its lattice, in the DFT code (8 atoms): 54 s on 16 vCPUs (AMD EPYC).", "PBEsol single point, with a search for lower electronic states, in the DFT code, 5 runs (224 to 225 atoms): 35 to 40 s each on one H100.", "RPBE stresses of the perfect crystal, for its lattice, in the DFT code (8 atoms): 49 s on 16 vCPUs (AMD EPYC).", "RPBE single point, with a search for lower electronic states, in the DFT code, 5 runs (224 to 225 atoms): 35 to 39 s each on one H100.", "r²SCAN relaxations of forms, paths and saddles in the DFT code, 9 runs (97 atoms): 160 to 1,839 s each on 8 vCPUs (AMD EPYC, AMD EPYC 9755).", "r²SCAN single point, with a search for lower electronic states, in the DFT code, 6 runs (96 to 97 atoms): 501 to 765 s each on 8 vCPUs (AMD EPYC, Intel Xeon).", "PBEsol single point, with a search for lower electronic states, in the DFT code, 3 runs (96 to 97 atoms): 267 to 351 s each on 8 vCPUs (AMD EPYC, AMD EPYC 9755, Intel Xeon).", "RPBE single point, with a search for lower electronic states, in the DFT code, 3 runs (96 to 97 atoms): 281 to 460 s each on 8 vCPUs (AMD EPYC, AMD EPYC 9755)."]}